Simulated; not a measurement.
{"formula": "Rb2AgTaSe4", "space_group": "Fddd", "property": "orbital make-up of the electronic states", "method": {"name": "r²SCAN+rVV10, with Löwdin's projections of the states", "program": "our DFT code", "known_error": "In our tests on 61 crystals, our DFT code and VASP agreed within 0.05 eV on a centre and 1 point on a share nine times in ten, but another choice of orbitals often changes a share by 10 to 60% of itself, and typically moves a centre by 0.1 eV, or by 0.3 for an early metal's d and 0.7 for a metal's p."}, "notes": ["Our DFT code projects the states on free atoms' orbitals, made orthogonal by Löwdin's method, and our own script averages over energy, so counts and shares are approximate.", "A shell's centre is the mean energy of the middle 80% of its filled states, over all its element's atoms, and its marks are the means around their 10% and 90% points. Its count includes its share of the bonds, so a formally empty shell has one too.", "Energies are from the valence-band top, and states are counted down to −12 eV, or −17 for Rb 4p, Ta 5d and Se 4p. A shell may have gaps between its marks, so its centre is a mean and needn't be a level. Weight in a distant band can pull a mark far out, and the centre too.", "The shares of the highest filled and the lowest empty state are means over any states that are degenerate with them. Those within 0.3 eV can differ, since a flatter band nearby can outweigh that state.", "The rest of the states lies in shells that aren't named, such as most elements' outer s, or in no orbital, as between the atoms. Most metals' empty p shells aren't projected on, so their neighbours' counts and shares take in part of that weight.", "These states are calculated without spin–orbit coupling, which would split Rb 4p, Se 4p and Ta 5d.", "The remaining notes are on the crystal's structure and ground state.", "r²SCAN+rVV10 puts Cu's and Ag's filled d levels too high, so such a compound's gap is typically 0.6 to 1.1 eV too narrow, and can close."], "structure": {"origin_choice": 2, "cell": {"a": 6.084, "b": 13.824, "c": 24.106}, "sites": [["Rb", "16g", 0.125, 0.125, 0.4435], ["Ag", "8a", 0.125, 0.125, 0.125], ["Ta", "8b", 0.125, 0.125, 0.625], ["Se", "32h", 0.0943, 0.2714, 0.9337]], "relaxed_in": "r²SCAN+rVV10", "starting_structure": "a guess, made by putting other elements into a known structure and scaling its cell"}, "values": {"filled_shells": {"Rb 4p": {"electrons_per_atom": 6.0, "centre_eV": -10.59, "lower_mark_eV": -10.7, "upper_mark_eV": -10.5}, "Ag 4d": {"electrons_per_atom": 9.8, "centre_eV": -3.59, "lower_mark_eV": -4.3, "upper_mark_eV": -1.5}, "Ta 5d": {"electrons_per_atom": 3.8, "centre_eV": null, "lower_mark_eV": null, "upper_mark_eV": -1.6}, "Se 4p": {"electrons_per_atom": 4.7, "centre_eV": -1.94, "lower_mark_eV": -3.8, "upper_mark_eV": -0.4}}, "shares_within_0.3_eV_of_the_valence_band_top_percent": {"Se 4p": 85, "Ag 4d": 12, "Ta 5d": 1, "the rest": 2}, "shares_within_0.3_eV_of_the_conduction_band_bottom_percent": {"Ta 5d": 57, "Se 4p": 28, "Ag 4d": 2, "the rest": 14}, "shares_of_the_highest_filled_state_percent": {"Se 4p": 86, "Ag 4d": 12, "the rest": 2}, "shares_of_the_lowest_empty_state_percent": {"Ta 5d": 52, "Se 4p": 27, "Ag 4d": 2, "the rest": 18}}, "ground_state": {"method": "r²SCAN+rVV10", "program": "our DFT code", "energy_above_hull_meV_per_atom": 0, "magnetic_order": "none"}, "notes_on_the_results": {"notes": ["Part of Ta 5d lies far down, among the s bands, which pull its lower mark down to −7.9 eV, and can pull its centre too, which comes out at −2.50 eV, so neither is given as a value.", "The highest energy at which Rb 4p holds most of the states is −10.48 eV, and the next band begins 5.60 eV above that."]}, "run_times": {"this_property": ["Our DFT code, r²SCAN+rVV10 single point with density of states (16 atoms, 5×5×5 k-mesh, 10×10×10 k-mesh for the density of states): 2.0 min on 16 vCPUs (Intel Xeon)."]}}